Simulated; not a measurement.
{"formula": "EuP6N12H4", "space_group": "Fmm2", "property": "Bader charges", "method": {"name": "r²SCAN, with Bader's analysis of the density", "program": "our DFT code", "known_error": "In our tests on over 100 crystals, our DFT code's and VASP's mean charges of an element differed by 0.01 e in the median, and by about 0.3 e at most, in perchlorates, where our DFT code's match a calculation with all the electrons."}, "notes": ["Sites are numbered by element in the order of the structure's list, and are given only where an element's atoms differ by 0.05 e or more.", "A Bader charge is not an oxidation state: in a salt it's usually smaller, and in an alloy it also counts how the atoms share the space.", "Our own script averages the atoms' charges, and gives any maximum of the density on a bond between two like atoms of a non-metal or metalloid to those atoms.", "The remaining notes are on the crystal's structure and ground state.", "r²SCAN can make the volume of a compound of divalent Eu 5% too small.", "r²SCAN puts europium's filled 4f states too high, so the real gap may be much wider than r²SCAN's.", "r²SCAN can choose the wrong magnetic order, or give one to a crystal that really has none."], "caution": "The crystal's structure or ground state is in some doubt; see the notes after the results.", "structure": {"cell": {"a": 8.69, "b": 22.871, "c": 4.94}, "sites": [["Eu", "4a", 0, 0, 0.0049], ["P", "8c", 0, 0.2143, 0.4459], ["P", "16e", 0.1634, 0.0973, 0.4945], ["N", "8c", 0, 0.0715, 0.5856], ["N", "8c", 0, 0.2283, 0.1267], ["N", "16e", 0.1483, 0.1711, 0.5212], ["N", "16e", 0.1985, 0.0774, 0.1877], ["H", "16e", 0.247, 0.1911, 0.0089]], "relaxed_in": "r²SCAN", "starting_structure": "a guess, made by putting other elements into another crystal's structure, and relaxing or resizing it with learned potentials"}, "values": {"mean_charges_e": {"Eu": 1.63, "P": 3.66, "N": -2.12, "H": 0.45}, "charges_of_unlike_sites_e": {"N1": -2.22, "N2": -2.19, "N3": -1.94, "N4": -2.21}, "mean_basin_volumes_Å3": {"Eu": 19.2, "P": 3.4, "N": 16.1, "H": 3.1}}, "ground_state": {"method": "r²SCAN", "program": "our DFT code", "energy_above_hull_meV_per_atom": 0, "magnetic_order": "ferromagnetic", "kind_of_order_is_decided_in_this_method": false}, "notes_on_the_results": {"notes": ["The remaining notes are on the crystal's structure and ground state.", "The magnetic order is undecided, since the lowest states are too close to rank with confidence."]}, "run_times": {"this_property": ["Our DFT code, r²SCAN single point with Bader charges (23 atoms, 240 k-points, spin-polarised): 1.8 min on 16 vCPUs (Intel Xeon)."]}}